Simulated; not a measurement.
{"reaction": "Rh(EtCp)(CO)2 + AlH3 → RhH(CO)2 + AlH2(EtCp)", "what": "Exchange of ligands in the gas: EtCp on Rh changes places with H on the Al of AlH3.", "abbreviations": {"EtCp": "ethylcyclopentadienyl, C7H9"}, "about": "One reaction of two uncharged molecules in the gas. The first is a precursor for atomic layer or chemical vapour deposition, a fragment of one or the product of its earlier exchanges, and the other a co-reactant, etchant, by-product or radical that it may meet. Such reactions run where doses overlap, and are only analogues of those on a surface. The reaction was listed by rule, so the same pair may react faster in another way, and its molecules may never have been made. Each is taken as a monomer, though some, such as BH3 and many of Al's, dimerise. Formulas show which atoms are joined, and no multiple bonds.", "method": {"program": "PySCF 2.15.1, in Gaussian basis sets with density fitting. Elements beyond Kr have scalar-relativistic core potentials, and lighter ones no relativity.", "search": "The learned potential OrbMol-v2 searched each molecule's shapes, conformers and spins. It sought the path from random guesses with the bonds half made, and by drawing the free molecules together, and followed each saddle down on both sides. Isomers of one complex are taken to interconvert freely.", "structures": "The lowest few forms of each molecule and the lowest path's saddles were relaxed in ωB97X-D3(BJ), in def2-TZVP with def2-SVP on C and H. So were that path's intermediates, and the reactants' complex and the deepest one where the potential binds them by over 34 kJ/mol, in one whole spin. That functional also gave the harmonic vibrations (by finite differences), the dipoles, the Mayer bond orders and the Hirshfeld charges, whose free atoms are spherical, spin-restricted Hartree–Fock ones.", "energies": "Single points on those structures in def2-TZVPD, with no counterpoise correction. ωB97M-V is the main method, and each molecule has the spin that is lowest in it. Open shells are unrestricted, and so is a singlet saddle, pair's complex or molecule with a partly filled d shell, where ωB97X-D3(BJ) finds that lower. Those states were tested for stability only in that functional, from which the others start. The d⁰ molecules of Cr, Ru and Os were tested too, unless a doubt says otherwise, but are taken as open shells only where all four functionals prefer that by 8 kJ/mol or more, since exact exchange favours it. Other singlet molecules are restricted and untested. r²SCAN has no exact exchange, and usually puts barriers too low. Spin–orbit coupling is left out, but for the levels of free O, OH and halogen atoms, which are from separate first-order PBE0 runs in our DFT code.", "thermal_terms": "Ideal gases at 1 bar, of rigid rotors with unscaled harmonic vibrations, each in one conformer. The entropy of modes under about 100 cm⁻¹ is damped by Grimme's formula. All the methods share these terms.", "rates": "Transition-state theory from the free reactants over each saddle, with Eckart's tunnelling. That is in series with their meeting, as hard spheres 5 Å across, and with the products' parting, by detailed balance with such a meeting (or for a single product, with its falling apart at kT/h). They're forward rates, in the limit of high pressure, with any complex in a steady state. An error of 10 kJ/mol changes one eightfold at 300 °C. The shared entropies' error can be tenfold too, and isn't in the spread."}, "known_errors": ["Against measurements on small molecules, ωB97M-V missed three of our five marks. Its reaction enthalpies are off by 7 kJ/mol on average (8%) in 27 cases with no transition metal, which passed, and by 20 (24%) in 14 with one, which missed. Its 16 rates of abstraction are off threefold on average, which passed. Its 12 other rates are off twentyfold, and their changes between like cases by 106%, which missed. The worst are its only two of transition metals: Ti(NMe2)4 with NH3 is ten million times too slow, for no known reason, and Fe(CO)4 with H2, which changes spin, 20,000 times too fast. Its 20 activation energies are off by 7 kJ/mol (42%), which missed. In that order CCSD(T), which lacks that Ti case, is off by 6%, 16%, elevenfold, eightfold and 21%. Four more cases have no calculated rate. Nearly all the rates are of silanes and germanes, and none is of Mo, W, Ru, Rh or Ir, nor of an exchange between centres, a silylation, an addition to an oxo or a transfer of O.", "In 47 random cases with a rate, most of them small, a separate search from other random starts gave one over ten times higher in 1 (2%), by 300,000 times, and over ten times lower in 2.", "DFT refines only the potential's lowest saddle for a stage, unless that fails. "], "molecules": {"Rh(EtCp)(CO)2": {"spin": "singlet", "reacting_bonds": ["Rh–C 2.22 Å, order 0.40; summed over that group's 5 donor atoms, 1.67"], "charges_e": ["Rh +0.21"], "dipole_D": 2.66, "symmetry_number": 1}, "AlH3": {"spin": "singlet", "reacting_bonds": ["Al–H 1.59 Å, order 0.95"], "charges_e": ["Al +0.49"], "dipole_D": 0.0, "symmetry_number": 6}, "RhH(CO)2": {"spin": "singlet", "reacting_bonds": ["Rh–H 1.52 Å, order 0.92"], "charges_e": ["Rh +0.08"], "dipole_D": 1.56, "symmetry_number": 1}, "AlH2(EtCp)": {"spin": "singlet", "reacting_bonds": ["Al–C 2.22 Å, order 0.47; summed over that group's 5 donor atoms, 1.87"], "charges_e": ["Al +0.39"], "dipole_D": 2.02, "symmetry_number": 1}}, "reaction_enthalpy_at_298_K_kJ_mol": {"ωB97M-V": 86.1, "PW6B95-D3(BJ)": 79.6, "PBE0-D3(BJ)": 85.2, "r²SCAN-D4": 95.8, "range": "16.2 kJ/mol, 19% of their mean size", "signs": "agree"}, "of_which_zero_point_kJ_mol": 2.4, "reaction_entropy_at_298_K_J_mol_K": 48.5, "ωB97M-V_reaction_free_energy_at_1_bar_kJ_mol": {"100 °C": 67.6, "200 °C": 62.2, "300 °C": 56.6, "400 °C": 51.0}, "paths": [{"whole_spin": "singlet", "tries": 208, "path": "The lowest found. A lower one may exist.", "stages": [{"saddle_between": "the reactants' complex and an intermediate with both the old and the new bonds, by descents in DFT", "imaginary_mode_cm-1": "204i", "enthalpy_over_the_free_reactants_at_298_K_kJ_mol": {"ωB97M-V": 12.0, "PW6B95-D3(BJ)": 6.3, "PBE0-D3(BJ)": 5.6, "r²SCAN-D4": 6.3, "range": "6.4 kJ/mol, of values near zero", "signs": "agree"}, "of_which_zero_point_kJ_mol": 5.4, "entropy_at_298_K_J_mol_K": -163.2, "parting": ["Rh–C 2.17 Å, order 0.38; summed over that group's 5 donor atoms, 1.55", "Al–H 1.61 Å, order 0.77"], "forming": ["Rh–H 2.24 Å, order 0.17", "Al–C 2.30 Å, order 0.35; summed over that group's 5 donor atoms, 0.43"], "other_bonds_between_the_two": ["Rh–Al 2.90 Å, order 0.19"], "charge_on_the_first_reactants_atoms_e": 0.27, "structure_Å": "Rh 0.00 0.00 0.00; C -2.73 -2.93 0.57; H -3.48 -3.74 0.60; H -2.46 -2.74 -0.48; H -3.19 -2.02 0.98; C -1.48 -3.33 1.38; H -1.78 -3.55 2.42; H -1.04 -4.25 0.96; C -0.44 -2.26 1.43; C -0.67 -0.91 1.94; H -1.60 -0.59 2.41; C 0.59 -0.25 2.07; H 0.78 0.69 2.59; C 1.51 -1.01 1.30; H 2.57 -0.80 1.19; C 0.90 -2.34 1.04; H 1.46 -3.27 0.90; C -1.57 0.90 -0.62; O -2.52 1.43 -0.94; C 1.14 1.02 -1.10; O 1.87 1.63 -1.73; Al 0.60 -2.56 -1.23; H -0.02 -4.02 -1.23; H 2.12 -2.37 -1.69; H -0.47 -1.43 -1.66"}, {"saddle_between": "an intermediate with both the old and the new bonds and the products' complex, by descents in DFT", "imaginary_mode_cm-1": "228i", "enthalpy_over_the_free_reactants_at_298_K_kJ_mol": {"ωB97M-V": -36.4, "PW6B95-D3(BJ)": -38.7, "PBE0-D3(BJ)": -48.2, "r²SCAN-D4": -48.5, "range": "12.1 kJ/mol, 28% of their mean size", "signs": "agree"}, "of_which_zero_point_kJ_mol": 6.9, "entropy_at_298_K_J_mol_K": -159.9, "parting": ["Rh–C 2.36 Å, order 0.35; summed over that group's 5 donor atoms, 0.67", "Al–H 1.80 Å, order 0.40"], "forming": ["Rh–H 1.69 Å, order 0.51", "Al–C 2.04 Å, order 0.72; summed over that group's 5 donor atoms, 0.91"], "other_bonds_between_the_two": ["Rh–Al 2.52 Å, order 0.41", "Rh–H 2.23 Å, order 0.15"], "charge_on_the_first_reactants_atoms_e": 0.09, "structure_Å": "Rh 0.00 0.00 0.00; C 2.11 3.52 -4.35; H 1.20 3.99 -4.76; H 2.94 3.70 -5.05; H 2.36 4.04 -3.40; C 1.90 2.02 -4.13; H 2.82 1.59 -3.69; H 1.75 1.51 -5.09; C 0.74 1.69 -3.23; C 0.40 2.43 -2.01; H 0.44 3.52 -1.98; C -0.77 1.71 -1.43; H -1.48 2.18 -0.75; C -1.01 0.58 -2.23; H -1.86 -0.10 -2.14; C -0.07 0.58 -3.32; H 0.01 -0.20 -4.07; C -1.71 -0.23 0.81; O -2.75 -0.34 1.26; C 0.70 -1.55 0.80; O 1.15 -2.49 1.24; Al 1.69 1.77 -0.59; H 3.23 2.11 -0.75; H 1.45 0.01 -0.86; H 0.97 1.80 0.89"}], "lowest_complexes_found": [{"what": "the reactants' complex", "enthalpy_over_the_free_reactants_at_298_K_kJ_mol": {"ωB97M-V": -74.1, "PW6B95-D3(BJ)": -74.2, "PBE0-D3(BJ)": -75.8, "r²SCAN-D4": -74.3, "range": "1.7 kJ/mol, 2% of their mean size", "signs": "agree"}, "entropy_at_298_K_J_mol_K": -156.9, "parting": ["Rh–C 2.20 Å, order 0.43; summed over that group's 5 donor atoms, 1.84", "Al–H 1.61 Å, order 0.92"], "forming": ["Rh–H 3.33 Å, order 0.02", "Al–C 3.13 Å, order 0.07"], "other_bonds_between_the_two": ["Rh–Al 2.65 Å, order 0.35"], "charge_on_the_first_reactants_atoms_e": 0.4}, {"what": "an intermediate with both the old and the new bonds", "enthalpy_over_the_free_reactants_at_298_K_kJ_mol": {"ωB97M-V": -52.3, "PW6B95-D3(BJ)": -56.1, "PBE0-D3(BJ)": -63.5, "r²SCAN-D4": -62.2, "range": "11.2 kJ/mol, 19% of their mean size", "signs": "agree"}, "entropy_at_298_K_J_mol_K": -149.8, "parting": ["Rh–C 2.29 Å, order 0.36; summed over that group's 5 donor atoms, 0.68", "Al–H 1.78 Å, order 0.36"], "forming": ["Rh–H 1.65 Å, order 0.56", "Al–C 2.11 Å, order 0.57; summed over that group's 5 donor atoms, 0.85"], "other_bonds_between_the_two": ["Rh–Al 2.67 Å, order 0.34"], "charge_on_the_first_reactants_atoms_e": 0.15}]}], "rates": {"°C": [100, 200, 300, 400], "log10_rate_constant_cm3_per_molecule_and_s": {"ωB97M-V": [-19.0, -16.6, -15.7, -15.4], "PW6B95-D3(BJ)": [-18.1, -15.9, -15.2, -14.9], "PBE0-D3(BJ)": [-18.9, -16.3, -15.2, -14.9], "r²SCAN-D4": [-20.4, -17.5, -15.7, -15.0], "range": [2.3, 1.6, 0.5, 0.5]}, "ωB97M-V_log10_chance_per_collision": [-9.7, -7.2, -6.5, -6.2], "ωB97M-V_limited_at_300_°C_by": "a saddle", "ωB97M-V_tunnelling_factor_at_the_highest_saddle": [1.0, 1.0, 1.0, 1.0]}, "run_times": ["search over shapes, conformers and spins, with the learned potential OrbMol-v2, 4 runs (4 to 21 atoms): 13 to 160 s each on 4 vCPUs (AMD EPYC, Intel Xeon).", "ωB97X-D3(BJ) relaxations and vibrations, and single points in four functionals, in PySCF, 2 runs (19 to 21 atoms): 908 to 4,668 s each on 8 vCPUs (AMD EPYC).", "ωB97X-D3(BJ) relaxations and vibrations, and single points in four functionals, in PySCF (4 atoms): 15 s on 4 vCPUs (AMD EPYC).", "ωB97X-D3(BJ) relaxations and vibrations, and single points in four functionals, in PySCF (6 atoms): 927 s on 16 vCPUs (AMD EPYC).", "search for a reaction's path, with the learned potential OrbMol-v2, 2 runs (25 atoms): 1,016 to 2,195 s each on 16 vCPUs (AMD EPYC).", "ωB97X-D3(BJ) saddle search and vibrations, and single points in four functionals, in PySCF, 2 runs (25 atoms): 6,897 to 7,210 s each on 16 vCPUs (AMD EPYC).", "ωB97X-D3(BJ) relaxation of a complex, its vibrations, and single points in four functionals, in PySCF, 2 runs (25 atoms): 3,073 to 3,518 s each on 16 vCPUs (AMD EPYC)."]}